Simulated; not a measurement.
{"reaction": "MoO2I2 + SiH3 → MoO2I + SiH3I", "what": "Abstraction in the gas: SiH3 takes I from Mo.", "about": "One reaction of two uncharged molecules in the gas. The first is a precursor for atomic layer or chemical vapour deposition, a fragment of one or the product of its earlier exchanges, and the other a co-reactant, etchant, by-product or radical that it may meet. Such reactions run where doses overlap, and are only analogues of those on a surface. The reaction was listed by rule, so the same pair may react faster in another way, and its molecules may never have been made. Each is taken as a monomer, though some, such as BH3 and many of Al's, dimerise. Formulas show which atoms are joined, and no multiple bonds.", "method": {"program": "PySCF 2.15.1, in Gaussian basis sets with density fitting. Elements beyond Kr have scalar-relativistic core potentials, and lighter ones no relativity.", "search": "The learned potential OrbMol-v2 searched each molecule's shapes, conformers and spins. It sought the path from random guesses with the bonds half made, and by drawing the free molecules together, and followed each saddle down on both sides. Isomers of one complex are taken to interconvert freely.", "structures": "The lowest few forms of each molecule and the lowest path's saddles were relaxed in ωB97X-D3(BJ), in def2-TZVP with def2-SVP on C and H. So were that path's intermediates, and the reactants' complex and the deepest one where the potential binds them by over 34 kJ/mol, in one whole spin. That functional also gave the harmonic vibrations (by finite differences), the dipoles, the Mayer bond orders and the Hirshfeld charges, whose free atoms are spherical, spin-restricted Hartree–Fock ones.", "energies": "Single points on those structures in def2-TZVPD, with no counterpoise correction. ωB97M-V is the main method, and each molecule has the spin that is lowest in it. Open shells are unrestricted, and so is a singlet saddle, pair's complex or molecule with a partly filled d shell, where ωB97X-D3(BJ) finds that lower. Those states were tested for stability only in that functional, from which the others start. The d⁰ molecules of Cr, Ru and Os were tested too, unless a doubt says otherwise, but are taken as open shells only where all four functionals prefer that by 8 kJ/mol or more, since exact exchange favours it. Other singlet molecules are restricted and untested. r²SCAN has no exact exchange, and usually puts barriers too low. Spin–orbit coupling is left out, but for the levels of free O, OH and halogen atoms, which are from separate first-order PBE0 runs in our DFT code.", "CCSD(T)": "On restricted Hartree–Fock orbitals with a frozen core, in def2-TZVPP, plus MP2's change on going to def2-QZVPP. It isn't extrapolated to a complete basis. Transition metals' outer s and p shells, and the d shells of Ga to Br and In to I, are correlated in these valence bases with no counterpoise correction, which overbinds their saddles and complexes (by up to 26 kJ/mol, or 39%, in a few tests in MP2).", "thermal_terms": "Ideal gases at 1 bar, of rigid rotors with unscaled harmonic vibrations, each in one conformer. The entropy of modes under about 100 cm⁻¹ is damped by Grimme's formula. All the methods share these terms.", "rates": "Transition-state theory from the free reactants over each saddle, with Eckart's tunnelling. That is in series with their meeting, as hard spheres 5 Å across, and with the products' parting, by detailed balance with such a meeting (or for a single product, with its falling apart at kT/h). They're forward rates, in the limit of high pressure, with any complex in a steady state. An error of 10 kJ/mol changes one eightfold at 300 °C. The shared entropies' error can be tenfold too, and isn't in the spread."}, "known_errors": ["Against measurements on small molecules, ωB97M-V missed three of our five marks. Its reaction enthalpies are off by 7 kJ/mol on average (8%) in 27 cases with no transition metal, which passed, and by 20 (24%) in 14 with one, which missed. Its 16 rates of abstraction are off threefold on average, which passed. Its 12 other rates are off twentyfold, and their changes between like cases by 106%, which missed. The worst are its only two of transition metals: Ti(NMe2)4 with NH3 is ten million times too slow, for no known reason, and Fe(CO)4 with H2, which changes spin, 20,000 times too fast. Its 20 activation energies are off by 7 kJ/mol (42%), which missed. In that order CCSD(T), which lacks that Ti case, is off by 6%, 16%, elevenfold, eightfold and 21%. Four more cases have no calculated rate. Nearly all the rates are of silanes and germanes, and none is of Mo, W, Ru, Rh or Ir, nor of an exchange between centres, a silylation, an addition to an oxo or a transfer of O.", "In 47 random cases with a rate, most of them small, a separate search from other random starts gave one over ten times higher in 1 (2%), by 300,000 times, and over ten times lower in 2.", "DFT refines only the potential's lowest saddle for a stage, unless that fails. "], "molecules": {"MoO2I2": {"spin": "singlet", "reacting_bonds": ["Mo–I 2.57 Å, order 1.12"], "charges_e": ["Mo +0.75"], "dipole_D": 1.74, "symmetry_number": 2}, "SiH3": {"spin": "doublet", "dipole_D": 0.01, "symmetry_number": 3}, "MoO2I": {"spin": "doublet", "charges_e": ["Mo +0.79"], "dipole_D": 2.28, "symmetry_number": 1}, "SiH3I": {"spin": "singlet", "reacting_bonds": ["Si–I 2.42 Å, order 1.14"], "charges_e": ["Si +0.28"], "dipole_D": 1.18, "symmetry_number": 3}}, "reaction_enthalpy_at_298_K_kJ_mol": {"ωB97M-V": -49.6, "PW6B95-D3(BJ)": -28.6, "PBE0-D3(BJ)": -22.7, "r²SCAN-D4": -3.5, "CCSD(T)": -23.9, "range": "46.1 kJ/mol, 180% of their mean size", "signs": "agree"}, "of_which_zero_point_kJ_mol": 6.8, "reaction_entropy_at_298_K_J_mol_K": 20.6, "ωB97M-V_reaction_free_energy_at_1_bar_kJ_mol": {"100 °C": -57.4, "200 °C": -59.6, "300 °C": -61.7, "400 °C": -63.7}, "paths": [{"whole_spin": "doublet", "tries": 80, "path": "The lowest found. A lower one may exist.", "stages": [{"no_barrier": "On the potential the free reactants can fall together into the products' complex with no barrier. ωB97X-D3(BJ) single points at 18 places on that approach, from +4 to -139 kJ/mol over those molecules in their lowest spins, show none over 4 kJ/mol, though one between two of them wouldn't show, and that functional and basis tend to bind more than ωB97M-V does."}], "lowest_complexes_found": [{"what": "an intermediate with both the old and the new bonds, off the path that was found", "enthalpy_over_the_free_reactants_at_298_K_kJ_mol": {"ωB97M-V": -121.8, "PW6B95-D3(BJ)": -102.7, "PBE0-D3(BJ)": -97.4, "r²SCAN-D4": -64.3, "range": "57.5 kJ/mol, 60% of their mean size", "signs": "agree"}, "entropy_at_298_K_J_mol_K": -140.2, "parting": ["Mo–I 2.73 Å, order 0.59"], "forming": ["Si–I 2.49 Å, order 0.95"], "charge_on_the_first_reactants_atoms_e": -0.16, "spin_on_them": 0.97}]}], "rates": {"no_saddle": "The methods enter only by the reaction's free energy, so their agreement says nothing of the rate's error.", "°C": [100, 200, 300, 400], "log10_rate_constant_cm3_per_molecule_and_s": {"ωB97M-V": [-9.4, -9.3, -9.3, -9.3], "PW6B95-D3(BJ)": [-9.4, -9.3, -9.3, -9.3], "PBE0-D3(BJ)": [-9.4, -9.3, -9.3, -9.3], "r²SCAN-D4": [-9.4, -9.4, -9.3, -9.3], "CCSD(T)": [-9.4, -9.3, -9.3, -9.3], "range": [0.0, 0.1, 0.0, 0.0]}, "ωB97M-V_log10_chance_per_collision": [0.0, 0.0, 0.0, 0.0], "ωB97M-V_limited_at_300_°C_by": "the reactants' meeting, so this is only a ceiling, and the need to line up can make the real rate far lower"}, "run_times": ["search over shapes, conformers and spins, with the learned potential OrbMol-v2, 4 runs (4 to 5 atoms): 12 to 18 s each on 4 vCPUs (AMD EPYC).", "ωB97X-D3(BJ) relaxations and vibrations, and single points in four functionals, in PySCF (5 atoms): 438 s on 8 vCPUs (AMD EPYC).", "ωB97X-D3(BJ) relaxations and vibrations, and single points in four functionals, in PySCF, 2 runs (4 to 5 atoms): 22 to 50 s each on 4 vCPUs (AMD EPYC).", "ωB97X-D3(BJ) relaxations and vibrations, and single points in four functionals, in PySCF (4 atoms): 419 s on 16 vCPUs (AMD EPYC).", "search for a reaction's path, with the learned potential OrbMol-v2 (9 atoms): 162 s on 16 vCPUs (AMD EPYC).", "ωB97X-D3(BJ) single points along a path, in PySCF (9 atoms): 831 s on 8 vCPUs (Intel Xeon).", "ωB97X-D3(BJ) relaxation of a complex, its vibrations, and single points in four functionals, in PySCF, 2 runs (9 atoms): 1,561 to 2,156 s each on 8 vCPUs (AMD EPYC).", "CCSD(T) in a triple-zeta basis, and MP2 in that and a quadruple-zeta one, in PySCF, 2 runs (4 to 5 atoms): 1,362 to 1,999 s each on 8 vCPUs (AMD EPYC).", "CCSD(T) in a triple-zeta basis, and MP2 in that and a quadruple-zeta one, in PySCF, 2 runs (4 to 5 atoms): 16 to 39 s each on 4 vCPUs (AMD EPYC)."]}